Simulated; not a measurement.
{"formula": "CrPa8S17", "space_group": "C2/m", "property": "orbital make-up of the electronic states", "method": {"name": "r²SCAN, with Löwdin's projections of the states", "program": "our DFT code", "known_error": "In our tests on 61 crystals, our DFT code and VASP agreed within 0.05 eV on a centre and 1 point on a share nine times in ten, but another choice of orbitals often changes a share by 10 to 60% of itself, and typically moves a centre by 0.1 eV, or by 0.3 for an early metal's d and 0.7 for a metal's p."}, "notes": ["Our DFT code projects the states on free atoms' orbitals, made orthogonal by Löwdin's method, and our own script averages over energy, so counts and shares are approximate.", "A shell's centre is the mean energy of the middle 80% of its filled states, over all its element's atoms, and its marks are the means around their 10% and 90% points. Its count includes its share of the bonds, so a formally empty shell has one too.", "Energies are from the Fermi level, and states are counted down to −12 eV, or −17 for Cr 3d, Pa 6d and S 3p. A shell may have gaps between its marks, so its centre is a mean and needn't be a level. Weight in a distant band can pull a mark far out, and the centre too.", "In reality the 5f states of Pa are much changed by spin–orbit coupling and by correlation, which are left out, so their figures are only a rough guide.", "Densities of states are of both spins, and are converged to about 5%, except beside narrow peaks and in dips. Those at the Fermi level are averaged over about 0.1 eV, so beside a steep edge they take in its tail.", "The rest of the states lies in shells that aren't named, such as most elements' outer s, or in no orbital, as between the atoms. Most metals' empty p shells aren't projected on, so their neighbours' counts and shares take in part of that weight.", "The d shell of Pa is wide enough to take in part of the neighbours' states, so its weight in the filled states and at the Fermi level can be too high.", "The remaining notes are on the crystal's structure and ground state.", "Few compounds of Pa have been made, so a missing competing phase is likelier than usual.", "A partly filled 5f shell has several states in r²SCAN, and a calculation can end in one that is up to 0.1 eV per atom above the lowest, with another gap and another ranking of the magnetic orders.", "r²SCAN puts the filled 5f levels of protactinium too high and the empty ones too low, which can close a gap, and then makes its magnetic order unreliable.", "Without a U, r²SCAN can turn an insulating sulfide or selenide with moments into a metal, as r²SCAN did GaV₄S₈ in our tests, though most such metals had no gap in HSE06 either.", "r²SCAN can give a metal moments that are too large, or that the real one lacks, and can choose the wrong order."], "caution": "The crystal's structure or ground state is in some doubt; see the notes after the results.", "values": {"filled_shells": {"Cr 3d": {"electrons_per_atom": 4.7, "centre_eV": -3.14, "lower_mark_eV": -6.0, "upper_mark_eV": -1.4}, "Pa 6d": {"electrons_per_atom": 2.4, "centre_eV": null, "lower_mark_eV": null, "upper_mark_eV": -2.6}, "Pa 5f": {"electrons_per_atom": 1.8, "centre_eV": -1.57, "lower_mark_eV": -4.3, "upper_mark_eV": -0.1}, "S 3p": {"electrons_per_atom": 4.4, "centre_eV": -4.02, "lower_mark_eV": -5.8, "upper_mark_eV": -2.4}}, "states_at_the_fermi_level_per_eV_per_atom": 0.47, "mean_states_per_eV_per_atom_in_ranges_from_the_fermi_level": {"−1.5 to 0 eV": 0.23, "−0.3 to 0 eV": 0.8, "0 to 0.3 eV": 0.62, "0 to 1.5 eV": 2.15}, "shares_at_the_fermi_level_percent": {"Pa 5f": 80, "Pa 6d": 10, "S 3p": 4, "Cr 3d": 3, "the rest": 2}, "states_at_the_fermi_level_per_eV_per_atom_of_its_element": {"Cr 3d": 0.36, "Pa 6d": 0.15, "Pa 5f": 1.22, "S 3p": 0.03}}, "structure": {"cell": {"a": 13.341, "b": 8.471, "c": 10.463, "beta": 101.43}, "sites": [["Cr", "2a", 0, 0, 0], ["Pa", "4i", 0.2036, 0, 0.4578], ["Pa", "4i", 0.3173, 0, 0.9824], ["Pa", "8j", 0.0625, 0.2432, 0.7025], ["S", "2c", 0, 0, 0.5], ["S", "4i", 0.0554, 0, 0.2275], ["S", "4i", 0.2148, 0, 0.7233], ["S", "4i", 0.2993, 0, 0.2447], ["S", "4i", 0.4829, 0, 0.8325], ["S", "8j", 0.127, 0.3049, 0.4639], ["S", "8j", 0.1326, 0.1898, 0.9701]], "relaxed_in": "r²SCAN", "starting_structure": "a guess, made by putting other elements into another crystal's structure, and relaxing or resizing it with learned potentials"}, "ground_state": {"method": "r²SCAN", "program": "our DFT code", "energy_above_hull_meV_per_atom": 0, "magnetic_order": "ferromagnetic"}, "notes_on_the_results": {"notes": ["Part of Pa 6d lies far down, among the s bands, which pull its lower mark down to −13.6 eV, and can pull its centre too, which comes out at −5.91 eV, so neither is given as a value.", "Within 1.5 eV of the Fermi level the density of states, per eV and atom and averaged over about 0.1 eV, is highest (3.58) at +1.15 eV. Unaveraged, it is under 0.002, as in a gap or a very light band, from about −1.52 to −0.47 eV.", "The remaining notes are on the crystal's structure and ground state.", "The ground state's moments on protactinium are the spins alone, without the orbital moments that spin–orbit coupling brings. The real moments on protactinium, and their order, may be quite different, or they may vanish.", "Spin–orbit coupling takes the ground state's density of states at the Fermi level from 0.47 to 0.70 per eV per atom. So large a change may come from a sharp peak, and is then unreliable."]}, "run_times": {"this_property": ["Our DFT code, r²SCAN single point with density of states (26 atoms, 100 k-points, 700-point k-mesh for the density of states, spin-polarised): 7.8 min on 16 vCPUs (Intel Xeon)."]}}